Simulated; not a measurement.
{"formula": "KTaSi3O9", "space_group": "P-6c2", "property": "effective masses", "method": {"name": "r²SCAN without spin–orbit coupling or phonons, as the bare bands' conductivity masses, averaged over each edge's carriers at 300 K", "program": "The DFT code and BoltzTraP2 26.3.1"}, "notes": ["A carrier's mass is the harmonic mean over directions.", "The distance to the next band is the least at one k-point, among the states within 0.1 eV of the edge.", "Spin–orbit coupling on its heavy atoms can change the masses markedly.", "The remaining notes are on the crystal's structure and ground state.", "In a wide-gap oxide of Ti, V, Nb, Ta, Mo or W, the gap in r²SCAN is typically 0 to 15% below the measured edge of absorption, by our tests.", "With spin–orbit coupling a gap in r²SCAN is usually too narrow, so it needn't be nearer the real one than the gap without."], "caution": "Some of these results are doubtful; see the notes after them.", "values": {"electron_mass_mₑ": 3.5, "electron_masses_by_direction_mₑ": {"in the ab plane": 41, "along c": 1.2}, "electron_density_of_states_mass_mₑ": 8.6, "effective_density_of_conduction_states_at_300_K_per_cm3": 6.4e+20, "conduction_bottom_at": "Γ", "distance_to_the_next_conduction_band_eV": 0.0, "hole_mass_mₑ": 2.6, "hole_masses_by_direction_mₑ": {"in the ab plane": 7.3, "along c": 1.1}, "hole_density_of_states_mass_mₑ": 6.5, "effective_density_of_valence_states_at_300_K_per_cm3": 4.1e+20, "valence_top_at": "M", "distance_to_the_next_valence_band_eV": 0.03}, "structure": {"cell": {"a": 6.783, "c": 9.838}, "sites": [["K", "2a", 0, 0, 0], ["Ta", "2c", "1/3", "2/3", 0], ["Si", "6k", 0.4525, 0.052, 0.25], ["O", "6k", 0.4184, 0.2739, 0.25], ["O", "12l", 0.0948, 0.429, 0.1151]], "relaxed_in": "r²SCAN", "starting_structure": "a guess, made by putting other elements into another crystal's structure, and relaxing or resizing it with learned potentials"}, "ground_state": {"method": "r²SCAN", "program": "dft", "energy_above_hull_meV_per_atom": 0, "magnetic_order": "none"}, "notes_on_the_results": {"notes": ["With spin–orbit coupling the conduction bottom is at K, so the electrons' masses may differ from these."], "on_the_method": {"known_error": "We have no test on bands as narrow as its electrons', whose masses depend strongly on the functional, and whose real carriers often hop as small polarons, while in our tests the holes' masses of nine semiconductors were 13% off HSE06's."}}, "run_times": {"this_property": ["r²SCAN single point with band energies, 5 runs (28 atoms, 48 k-points): from 12 s (bands at 21 k-points) to 80 s (bands at 320 k-points) on 16 vCPUs (AMD EPYC), summing to 3.6 min.", "BoltzTraP2, band interpolation and Boltzmann transport (28 atoms, 11 bands, 217 irreducible k-points): 5 s on 4 vCPUs (AMD EPYC).", "Together these used 58 vCPU-minutes."]}}